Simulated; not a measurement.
{"formula": "La5Ge2P2", "space_group": "Cmce", "property": "magnetic ground state among collinear orders", "method": {"name": "r²SCAN+rVV10", "program": "dft", "known_error": "On metals with no moment on V to Ni or in an f shell in our tests, it told rightly whether a magnet has a net moment or is an antiferromagnet in 4 of 7, gave moments to 7 of 18 that have no magnetic order, and made weak magnets' moments several times too large. Its competing phases and elements may have used any of our builds. Put on one zero, their energies agreed within 0.13 meV per atom in nine of ten, but about one magnetic run in fifty ended in another state."}, "values": {"magnetic_order": "none", "kind_of_order_is_decided_in_this_method": true, "net_moment_μB_per_formula_unit": 0.0}, "structure": {"cell": {"a": 15.088, "b": 7.968, "c": 8.099}, "sites": [["La", "4a", 0, 0, 0], ["La", "16g", 0.1433, 0.1756, 0.3319], ["Ge", "8f", 0, 0.1193, 0.62], ["P", "8d", 0.1997, 0, 0]], "relaxed_in": "r²SCAN+rVV10", "starting_structure": "a guess, made by putting other elements into a known structure and scaling its cell"}, "ground_state": {"method": "r²SCAN+rVV10", "program": "dft", "energy_above_hull_meV_per_atom": 51}, "notes_on_the_results": {"notes": ["No lower state came from starting with parallel spins."]}}